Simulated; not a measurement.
{"series": "Local modes of an interstitial atom in bulk hexagonal BN", "what_changes": "the atom, with its charge", "about": "These values are gathered from the members' own records, and the series may have further members that aren't given here. A pair of members is compared in the methods that have both. The methods disagree on it if two put it in opposite orders, each by more than any stated margin, and it's otherwise too close to tell if one is within that margin. Signs are counted likewise. A percentage is null where the mean size is within the margin. Agreement between methods doesn't show that they're right.", "quantities": [{"quantity": "the harmonic wavenumber of the highest local vibrational mode of the defect's light atoms and their neighbours, in cm⁻¹", "methods_and_checks": ["Plane-wave PAW DFT in VASP, by finite displacements, in cells of 64 to 224 sites. Each method relaxes the defect itself, on one fixed lattice. A mode counts as local only outside the host's phonon bands, so a defect with none may still vibrate faster than one whose mode lies in a gap between them. Another method's value is for the mode that is highest in r²SCAN, though it may not be that method's own highest. It's r²SCAN's value times their ratio, which may be from a smaller cell or fewer k-points. A small v is a vacancy. For modes of H, r²SCAN passed a check against 43 measured lines, mostly stretches, in Si, Ge, III–V and II–VI compounds and oxides. Taking the anharmonic fundamental where one is given, it was 3.3% off on average and 12% at worst, and its changes between defects in one host were 15% off, with the right sign in all 61 that were over 3%. Ten of those stretches have only a harmonic value, which was 5% too high on average. With the same anharmonic shifts, HSE06 was about 4% off (mostly too high), PBEsol 6% (mostly too low) and RPBE 3%."], "members": [{"member": "H_i(+1)", "note": "In r²SCAN it lies 106% above the host's phonon bands. The light atom with the largest share is H (94%), which is nearest to N at 1.04 Å.", "r²SCAN": 3173.0, "HSE06": 3225.0, "PBEsol": 3001.0, "RPBE": 3102.0}, {"member": "H_i(-1)", "note": "In r²SCAN it lies 66% above the host's phonon bands. The light atom with the largest share is H (94%), which is nearest to B at 1.21 Å.", "r²SCAN": 2554.0, "HSE06": 2594.0, "PBEsol": 2464.0, "RPBE": 2550.0}], "agreement": {"margin": 10.0, "all methods": {"on_each_member's_sign": {"agree": 2, "disagree": 0}, "on_each_pair's_order": {"agree": 1, "disagree": 0}}, "HSE06 against r²SCAN": {"on_each_member's_sign": {"agree": 2, "disagree": 0}, "on_each_pair's_order": {"agree": 1, "disagree": 0}, "mean_difference": 46.0, "mean_absolute_difference_as_percent_of_the_mean_size": 1.6, "mean_absolute_difference_in_changes_between_members_as_percent_of_their_mean_size": 1.9}, "PBEsol against r²SCAN": {"on_each_member's_sign": {"agree": 2, "disagree": 0}, "on_each_pair's_order": {"agree": 1, "disagree": 0}, "mean_difference": -131.0, "mean_absolute_difference_as_percent_of_the_mean_size": 4.6, "mean_absolute_difference_in_changes_between_members_as_percent_of_their_mean_size": 13.2}, "RPBE against r²SCAN": {"on_each_member's_sign": {"agree": 2, "disagree": 0}, "on_each_pair's_order": {"agree": 1, "disagree": 0}, "mean_difference": -37.5, "mean_absolute_difference_as_percent_of_the_mean_size": 1.3, "mean_absolute_difference_in_changes_between_members_as_percent_of_their_mean_size": 10.8}}}]}